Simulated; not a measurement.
{"formula": "Na3PoS2", "space_group": "Ibam", "property": "plasma frequency and Fermi velocity", "method": {"name": "r²SCAN+rVV10", "program": "The DFT code and BoltzTraP2 26.3.1", "known_error": "In our tests on 28 metals, its plasma frequencies missed the measured ones by 13% in the median and were mostly too high, most of all in the magnets Fe and FeSn, at 1.7 and 2.6 times the measured."}, "notes": ["BoltzTraP2 interpolated the bands from 6717 irreducible k-points. The sums over the Fermi surface are at 300 K, without spin–orbit coupling. The plasma frequency is Drude's, unscreened. All electrons are taken to have one mean free path λ, which isn't calculated. Correlations that make electrons heavier are left out.", "The remaining notes are on the crystal's structure and ground state.", "Nearly all the compounds of Po from which the hull is built are copies of like elements' compounds, so a missing competing phase is likelier than usual."], "caution": "Some of these results are doubtful; see the notes after them.", "structure": {"cell": {"a": 6.73, "b": 13.204, "c": 6.683}, "sites": [["Na", "4a", 0, 0, 0.25], ["Na", "8g", 0, 0.2715, 0.25], ["Po", "4d", 0.5, 0, 0], ["S", "8j", 0.2001, 0.1413, 0]], "relaxed_in": "r²SCAN+rVV10", "starting_structure": "a guess, made by putting other elements into another crystal's structure, with its cell estimated from like compounds, by learned potentials and a fit to DFT's volumes"}, "values": {"plasma_frequency_eV": 1.61, "rms_fermi_velocity_1e5_m_per_s": 2.19, "resistivity_times_mean_free_path_1e-16_ohm_m2": 68.4, "lowest_plasma_frequency_eV": 0.42, "highest_plasma_frequency_eV": 2.7, "resistivity_times_mean_free_path_along_best_axis_1e-16_ohm_m2": 29.5, "resistivity_times_mean_free_path_along_worst_axis_1e-16_ohm_m2": 249}, "ground_state": {"method": "r²SCAN+rVV10", "program": "dft", "energy_above_hull_meV_per_atom": 35, "magnetic_order": "none"}, "notes_on_the_results": {"notes": ["The plasma frequency is 2.70 eV along c, 0.55 along b and 0.42 along a, with a root mean square of 1.61. On their own k-mesh, these sums have 0.51 states per eV and atom at the Fermi level.", "The resistivity times λ is 29.5 × 10⁻¹⁶ Ω m² along c, 167 along b and 249 along a, with a harmonic mean of 68.4.", "Its free electrons move almost only along one direction. Such a metal often opens a gap by a Peierls distortion, which needs a larger cell or less symmetry than the relaxation allows.", "The remaining notes are on the crystal's structure and ground state.", "Spin–orbit coupling takes the ground state's density of states at the Fermi level from 0.38 to 0.00 per eV per atom."]}, "run_times": {"this_property": ["r²SCAN+rVV10 single point with band energies, 13 runs (12 atoms, 147 k-points): from 21 s (bands at 48 k-points) to 4.5 min (bands at 2,226 k-points) on 16 vCPUs, summing to 19 min.", "BoltzTraP2, band interpolation and Boltzmann transport, 5 runs (12 atoms, 4 bands): from 3 s (48 irreducible k-points) to 25 s (2,226 irreducible k-points) on 4 vCPUs (Intel Xeon), summing to 42 s.", "BoltzTraP2, band interpolation and Boltzmann transport (12 atoms, 4 bands, 6,717 irreducible k-points): 2.7 min on 32 vCPUs (Intel Xeon).", "Together these used 6.7 vCPU-hours."]}}